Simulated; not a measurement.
{"series": "Wet etching by HF₂⁻, with 4 further water molecules: SiF₃ bound to another Si through O", "what_changes": "the group that leaves", "about": "These values are gathered from the members' own records, and the series may have further members that aren't given here. A pair of members is compared in the methods that have both. The methods disagree on it if two put it in opposite orders, each by more than any stated margin, and it's otherwise too close to tell if one is within that margin. Signs are counted likewise. A percentage is null where the mean size is within the margin. Agreement between methods doesn't show that they're right.", "quantities": [{"quantity": "the free-energy barrier at 25 °C, in kJ/mol, as the largest rise from the separate reactants, their complex or an intermediate", "methods_and_checks": ["Each cluster is a free molecule, whose name gives the bond that breaks after a dash, or as atoms 1 and 2 of its SMILES, and one step's rate isn't a film's etch rate. The functionals' values are def2-TZVPD single points by PySCF 2.15.1, in SMD water unless another continuum is named, on B3LYP-D4's structures, which a learned potential proposed, and with B3LYP-D4's vibrations. Any CCSD(T) is Psi4 1.11's DLPNO, with MP2's correction to the basis limit and ωB97M-V's solvation. The separate reactants are the cluster alone, and the etchant with its waters, each at 1 mol/L but for water, which is pure. Every method's barrier is along the path whose top is the lowest found by ωB97M-V, though it may start from a minimum beside that path, and every method's highest free energy is on that same path, which needn't be the lowest by the other methods. These calculations missed their check against measurements. ωB97M-V's barriers are 13 kJ/mol (17%) off on average for molecules in water, and order 49 of 53 clearly different pairs rightly, but its differences are about as far off as the measured ones are large. Against films' etch rates it's 27 kJ/mol (30%) off for Si, Ge and their compounds, and 44 (54%) too low for metals' oxides. It orders only 24 of 35 clear pairs of films rightly, and wrongly makes nitride faster than silica in dilute HF, and Ge slower than Si in H₂O₂."], "members": [{"member": "SiF₃–OSiH₃", "note": "Associative.", "ωB97M-V": 33.1, "PBE0-D3(BJ)": 37.5, "r²SCAN-D4": 31.0, "LC-ωPBE-D3(BJ)": 40.5, "ωB97M-V in C-PCM": 33.4}, {"member": "SiF₃–OSi(OH)₃", "note": "Associative. Its record lists a doubt.", "ωB97M-V": 21.5, "PBE0-D3(BJ)": 28.0, "r²SCAN-D4": 21.7, "LC-ωPBE-D3(BJ)": 24.8, "ωB97M-V in C-PCM": 25.1}], "agreement": {"margin": 4.0, "all methods": {"on_each_member's_sign": {"agree": 2, "disagree": 0}, "on_each_pair's_order": {"agree": 1, "disagree": 0}}, "PBE0-D3(BJ) against ωB97M-V": {"on_each_member's_sign": {"agree": 2, "disagree": 0}, "on_each_pair's_order": {"agree": 1, "disagree": 0}, "mean_difference": 5.45, "mean_absolute_difference_as_percent_of_the_mean_size": 20.0, "mean_absolute_difference_in_changes_between_members_as_percent_of_their_mean_size": 18.1}, "r²SCAN-D4 against ωB97M-V": {"on_each_member's_sign": {"agree": 2, "disagree": 0}, "on_each_pair's_order": {"agree": 1, "disagree": 0}, "mean_difference": -0.95, "mean_absolute_difference_as_percent_of_the_mean_size": 4.2, "mean_absolute_difference_in_changes_between_members_as_percent_of_their_mean_size": 19.8}, "LC-ωPBE-D3(BJ) against ωB97M-V": {"on_each_member's_sign": {"agree": 2, "disagree": 0}, "on_each_pair's_order": {"agree": 1, "disagree": 0}, "mean_difference": 5.35, "mean_absolute_difference_as_percent_of_the_mean_size": 19.6, "mean_absolute_difference_in_changes_between_members_as_percent_of_their_mean_size": 35.3}, "ωB97M-V in C-PCM against ωB97M-V": {"on_each_member's_sign": {"agree": 2, "disagree": 0}, "on_each_pair's_order": {"agree": 1, "disagree": 0}, "mean_difference": 1.95, "mean_absolute_difference_as_percent_of_the_mean_size": 7.1, "mean_absolute_difference_in_changes_between_members_as_percent_of_their_mean_size": 28.4}}}, {"quantity": "the path's highest free energy above the separate reactants at 25 °C, in kJ/mol", "methods_and_checks": ["Each cluster is a free molecule, whose name gives the bond that breaks after a dash, or as atoms 1 and 2 of its SMILES, and one step's rate isn't a film's etch rate. The functionals' values are def2-TZVPD single points by PySCF 2.15.1, in SMD water unless another continuum is named, on B3LYP-D4's structures, which a learned potential proposed, and with B3LYP-D4's vibrations. Any CCSD(T) is Psi4 1.11's DLPNO, with MP2's correction to the basis limit and ωB97M-V's solvation. The separate reactants are the cluster alone, and the etchant with its waters, each at 1 mol/L but for water, which is pure. Every method's barrier is along the path whose top is the lowest found by ωB97M-V, though it may start from a minimum beside that path, and every method's highest free energy is on that same path, which needn't be the lowest by the other methods. These calculations missed their check against measurements. ωB97M-V's barriers are 13 kJ/mol (17%) off on average for molecules in water, and order 49 of 53 clearly different pairs rightly, but its differences are about as far off as the measured ones are large. Against films' etch rates it's 27 kJ/mol (30%) off for Si, Ge and their compounds, and 44 (54%) too low for metals' oxides. It orders only 24 of 35 clear pairs of films rightly, and wrongly makes nitride faster than silica in dilute HF, and Ge slower than Si in H₂O₂."], "members": [{"member": "SiF₃–OSiH₃", "ωB97M-V": 33.1, "PBE0-D3(BJ)": 37.5, "r²SCAN-D4": 27.8, "LC-ωPBE-D3(BJ)": 40.5, "ωB97M-V in C-PCM": 33.4}, {"member": "SiF₃–OSi(OH)₃", "ωB97M-V": 14.3, "PBE0-D3(BJ)": 11.1, "r²SCAN-D4": 3.5, "LC-ωPBE-D3(BJ)": 18.6, "ωB97M-V in C-PCM": 10.1}], "agreement": {"margin": 4.0, "all methods": {"on_each_member's_sign": {"agree": 1, "disagree": 0, "too_close_to_tell": 1}, "on_each_pair's_order": {"agree": 1, "disagree": 0}}, "PBE0-D3(BJ) against ωB97M-V": {"on_each_member's_sign": {"agree": 2, "disagree": 0}, "on_each_pair's_order": {"agree": 1, "disagree": 0}, "mean_difference": 0.6, "mean_absolute_difference_as_percent_of_the_mean_size": 16.0, "mean_absolute_difference_in_changes_between_members_as_percent_of_their_mean_size": 40.4}, "r²SCAN-D4 against ωB97M-V": {"on_each_member's_sign": {"agree": 1, "disagree": 0, "too_close_to_tell": 1}, "on_each_pair's_order": {"agree": 1, "disagree": 0}, "mean_difference": -8.05, "mean_absolute_difference_as_percent_of_the_mean_size": 34.0, "mean_absolute_difference_in_changes_between_members_as_percent_of_their_mean_size": 29.3}, "LC-ωPBE-D3(BJ) against ωB97M-V": {"on_each_member's_sign": {"agree": 2, "disagree": 0}, "on_each_pair's_order": {"agree": 1, "disagree": 0}, "mean_difference": 5.85, "mean_absolute_difference_as_percent_of_the_mean_size": 24.7, "mean_absolute_difference_in_changes_between_members_as_percent_of_their_mean_size": 16.5}, "ωB97M-V in C-PCM against ωB97M-V": {"on_each_member's_sign": {"agree": 2, "disagree": 0}, "on_each_pair's_order": {"agree": 1, "disagree": 0}, "mean_difference": -1.95, "mean_absolute_difference_as_percent_of_the_mean_size": 9.5, "mean_absolute_difference_in_changes_between_members_as_percent_of_their_mean_size": 23.9}}}]}